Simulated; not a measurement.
{"formula": "Na2PTe3", "space_group": "C2/m", "property": "Bader charges", "method": {"name": "r²SCAN+rVV10, with Bader's analysis of the density", "program": "our DFT code", "known_error": "In our tests on over 100 crystals, our DFT code's and VASP's mean charges of an element differed by 0.01 e in the median, and by about 0.3 e at most, in perchlorates, where our DFT code's match a calculation with all the electrons."}, "notes": ["A Bader charge is not an oxidation state: in a salt it's usually smaller, and in an alloy it also counts how the atoms share the space.", "Our own script averages the atoms' charges, and gives any maximum of the density on a bond between two like atoms of a non-metal or metalloid to those atoms.", "The values leave out spin–orbit coupling.", "The remaining notes are on the crystal's structure and ground state.", "Without spin–orbit coupling, a narrow gap in r²SCAN+rVV10 of a compound of Sb, Te, Hg or Tl can be too wide as well as too narrow."], "values": {"mean_charges_e": {"Na": 0.84, "P": -0.13, "Te": -0.52}, "mean_basin_volumes_Å3": {"Na": 10.2, "P": 19.0, "Te": 49.9}}, "structure": {"cell": {"a": 7.566, "b": 12.683, "c": 8.242, "beta": 105.42}, "sites": [["Na", "4g", 0, 0.1603, 0], ["Na", "4h", 0, 0.3251, 0.5], ["P", "4i", 0.4542, 0, 0.8534], ["Te", "4i", 0.2701, 0, 0.2485], ["Te", "8j", 0.2252, 0.3402, 0.2274]], "relaxed_in": "r²SCAN+rVV10", "starting_structure": "a guess, made by putting other elements into another crystal's structure, and relaxing or resizing it with learned potentials"}, "ground_state": {"method": "r²SCAN+rVV10", "program": "our DFT code", "energy_above_hull_meV_per_atom": 46, "magnetic_order": "none"}, "notes_on_the_results": {"notes": ["The remaining notes are on the crystal's structure and ground state.", "Another structure of this formula, one built by analogy with a form of Na₂PSe₃, in space group Cmce, lies 16 meV per atom below the crystal."]}, "run_times": {"this_property": ["Our DFT code, r²SCAN+rVV10 single point with Bader charges (12 atoms, 5×5×5 k-mesh): 13 s on 16 vCPUs (Intel Xeon)."]}}